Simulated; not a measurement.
{"reaction": "MoHCp(CO)3 + CH3OH → Mo(CH3O)Cp(CO)3 + H2", "what": "Protolysis in the gas: the CH3O of CH3OH takes the place of H on Mo, and that leaves with its H.", "abbreviations": {"Cp": "cyclopentadienyl, C5H5"}, "about": "One reaction of two uncharged molecules in the gas. The first is a precursor for atomic layer or chemical vapour deposition, a fragment of one or the product of its earlier exchanges, and the other a co-reactant, etchant, by-product or radical that it may meet. Such reactions run where doses overlap, and are only analogues of those on a surface. The reaction was listed by rule, so the same pair may react faster in another way, and its molecules may never have been made. Each is taken as a monomer, though some, such as BH3 and many of Al's, dimerise. Formulas show which atoms are joined, and no multiple bonds.", "method": {"program": "PySCF 2.15.1, in Gaussian basis sets with density fitting. Elements beyond Kr have scalar-relativistic core potentials, and lighter ones no relativity.", "search": "The learned potential OrbMol-v2 searched each molecule's shapes, conformers and spins. It sought the path from random guesses with the bonds half made, and by drawing the free molecules together, and followed each saddle down on both sides. Isomers of one complex are taken to interconvert freely.", "structures": "The lowest few forms of each molecule and the lowest path's saddles were relaxed in ωB97X-D3(BJ), in def2-TZVP with def2-SVP on C and H. So were that path's intermediates, and the reactants' complex and the deepest one where the potential binds them by over 34 kJ/mol, in one whole spin. That functional also gave the harmonic vibrations (by finite differences), the dipoles, the Mayer bond orders and the Hirshfeld charges, whose free atoms are spherical, spin-restricted Hartree–Fock ones.", "energies": "Single points on those structures in def2-TZVPD, with no counterpoise correction. ωB97M-V is the main method, and each molecule has the spin that is lowest in it. Open shells are unrestricted, and so is a singlet saddle, pair's complex or molecule with a partly filled d shell, where ωB97X-D3(BJ) finds that lower. Those states were tested for stability only in that functional, from which the others start. The d⁰ molecules of Cr, Ru and Os were tested too, unless a doubt says otherwise, but are taken as open shells only where all four functionals prefer that by 8 kJ/mol or more, since exact exchange favours it. Other singlet molecules are restricted and untested. r²SCAN has no exact exchange, and usually puts barriers too low. Spin–orbit coupling is left out, but for the levels of free O, OH and halogen atoms, which are from separate first-order PBE0 runs in our DFT code.", "thermal_terms": "Ideal gases at 1 bar, of rigid rotors with unscaled harmonic vibrations, each in one conformer. The entropy of modes under about 100 cm⁻¹ is damped by Grimme's formula. All the methods share these terms."}, "known_errors": ["Against measurements on small molecules, ωB97M-V missed three of our five marks. Its reaction enthalpies are off by 7 kJ/mol on average (8%) in 27 cases with no transition metal, which passed, and by 20 (24%) in 14 with one, which missed. Its 16 rates of abstraction are off threefold on average, which passed. Its 12 other rates are off twentyfold, and their changes between like cases by 106%, which missed. The worst are its only two of transition metals: Ti(NMe2)4 with NH3 is ten million times too slow, for no known reason, and Fe(CO)4 with H2, which changes spin, 20,000 times too fast. Its 20 activation energies are off by 7 kJ/mol (42%), which missed. In that order CCSD(T), which lacks that Ti case, is off by 6%, 16%, elevenfold, eightfold and 21%. Four more cases have no calculated rate. Nearly all the rates are of silanes and germanes, and none is of Mo, W, Ru, Rh or Ir, nor of an exchange between centres, a silylation, an addition to an oxo or a transfer of O.", "In 47 random cases with a rate, most of them small, a separate search from other random starts gave one over ten times higher in 1 (2%), by 300,000 times, and over ten times lower in 2.", "DFT refines only the potential's lowest saddle for a stage, unless that fails. "], "molecules": {"MoHCp(CO)3": {"spin": "singlet", "reacting_bonds": ["Mo–H 1.70 Å, order 0.72"], "charges_e": ["Mo +0.30"], "dipole_D": 3.69, "symmetry_number": 1}, "CH3OH": {"spin": "singlet", "reacting_bonds": ["H–O 0.96 Å, order 0.98"], "dipole_D": 1.78, "symmetry_number": 1}, "Mo(CH3O)Cp(CO)3": {"spin": "singlet", "reacting_bonds": ["Mo–O 2.05 Å, order 0.81"], "charges_e": ["Mo +0.41"], "dipole_D": 3.34, "symmetry_number": 1}, "H2": {"spin": "singlet", "reacting_bonds": ["H–H 0.76 Å, order 1.00"], "dipole_D": 0.0, "symmetry_number": 2}}, "reaction_enthalpy_at_298_K_kJ_mol": {"ωB97M-V": 61.4, "PW6B95-D3(BJ)": 58.9, "PBE0-D3(BJ)": 74.1, "r²SCAN-D4": 51.4, "range": "22.7 kJ/mol, 37% of their mean size", "signs": "agree"}, "of_which_zero_point_kJ_mol": -18.7, "reaction_entropy_at_298_K_J_mol_K": -47.1, "ωB97M-V_reaction_free_energy_at_1_bar_kJ_mol": {"100 °C": 79.2, "200 °C": 83.7, "300 °C": 87.9, "400 °C": 91.8}, "paths": [{"whole_spin": "singlet", "tries": 264, "path": "The lowest found, which DFT didn't confirm whole, so it has no rate. A lower one may exist.", "stages": [{"no_saddle_in_DFT": "The potential has one between the reactants' complex and the products' complex. DFT converged one from it, but its descents didn't reach those minima.", "electronic_energy_of_the_potentials_saddle_over_the_free_reactants_kJ_mol": {"ωB97M-V": 223.2, "PW6B95-D3(BJ)": 215.0, "PBE0-D3(BJ)": 225.2, "r²SCAN-D4": 203.4, "range": "21.8 kJ/mol, 10% of their mean size", "signs": "agree"}}]}], "run_times": ["search over shapes, conformers and spins, with the learned potential OrbMol-v2, 4 runs (2 to 22 atoms): 12 to 175 s each on 4 vCPUs (AMD EPYC, Intel Xeon).", "ωB97X-D3(BJ) relaxations and vibrations, and single points in four functionals, in PySCF (18 atoms): 3,299 s on 8 vCPUs (AMD EPYC).", "ωB97X-D3(BJ) relaxations and vibrations, and single points in four functionals, in PySCF, 2 runs (2 to 6 atoms): 8 to 31 s each on 4 vCPUs (AMD EPYC).", "ωB97X-D3(BJ) relaxations and vibrations, and single points in four functionals, in PySCF (22 atoms): 2,709 s on 16 vCPUs (Intel Xeon).", "search for a reaction's path, with the learned potential OrbMol-v2, 3 runs (24 atoms): 729 to 1,448 s each on 16 vCPUs (AMD EPYC, Intel Xeon).", "ωB97X-D3(BJ) saddle search and vibrations, and single points in four functionals, in PySCF (24 atoms): 13,138 s on 16 vCPUs (AMD EPYC)."]}